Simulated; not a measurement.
{"material": "amorphous Si₈₅Ta₁₅ oxynitride with 29% N", "family": "silicate, aluminate and oxynitride glasses", "design": {"Al": 0, "Mg": 0, "Sr": 0, "La": 0, "Y": 0, "Sc": 0, "Ta": 15, "Ti": 0, "nitrogen": 29}, "nominal_atomic_percent": {"Si": 30.23, "Ta": 5.33, "O": 45.75, "N": 18.69}, "method": "One small cell of this glass, which a learned potential quenched from the melt. r²SCAN in the DFT code relaxed the atoms without spin, in a cell whose volume the potential had set, and HSE06 was run on the result. A gap lies between a cell's highest filled and lowest empty levels at Γ, so tail and defect states count. The formation energy is from the elements' crystals and O₂ and N₂ molecules, with no correction. The quench is many orders of magnitude faster than any real melt's, and the glass has no hydrogen or pores, so a deposited film may be denser or lighter. This composition may crystallise, unmix or lose nitrogen when it is really melted.", "check_against_measurements": "None of these values has been checked against measurements.", "atoms_in_the_cell": {"N": 14, "O": 35, "Si": 23, "Ta": 4}, "shows_crystalline_order": false, "formation_energy_ev_per_atom": -2.282, "r2scan_gap_ev": 2.546, "hse06_gap_ev": 3.497, "relaxation": {"converged": true, "steps": 8, "energy_change_ev": -0.166, "largest_force_left_ev_per_angstrom": 0.048}, "structure_from_the_learned_potential": {"cubic_cell_side_angstrom": 10.163, "positions_angstrom": {"N": [[2.628, 7.026, 5.716], [2.909, 7.372, 8.5], [4.35, 1.987, 6.112], [3.777, 8.583, 3.727], [5.505, 0.488, 8.125], [9.518, 2.986, 4.239], [4.397, 3.268, 8.922], [1.514, 2.511, 6.337], [6.098, 7.031, 2.182], [5.82, 8.341, 9.86], [0.659, 9.176, 10.157], [1.466, 3.365, 9.257], [3.914, 5.962, 3.324], [9.53, 3.431, 7.101]], "O": [[3.234, 5.328, 0.137], [5.08, 2.255, 2.566], [6.146, 10.053, 5.534], [3.038, 4.174, 5.162], [7.966, 9.828, 9.171], [2.701, 2.091, 3.834], [3.459, 8.108, 1.108], [9.587, 1.636, 9.854], [6.077, 7.488, 4.835], [3.129, 0.494, 1.878], [6.282, 4.33, 1.455], [5.48, 9.588, 2.007], [0.137, 3.17, 1.678], [1.213, 9.144, 4.962], [4.288, 5.392, 7.145], [8.527, 8.67, 5.344], [8.227, 5.227, 2.936], [1.626, 5.195, 7.335], [6.726, 8.341, 7.299], [0.186, 8.675, 7.27], [6.687, 4.039, 7.44], [2.995, 2.965, 1.229], [3.631, 9.501, 6.289], [7.924, 6.26, 0.536], [0.486, 5.486, 3.952], [9.694, 0.718, 2.295], [8.336, 5.12, 5.483], [7.748, 2.357, 2.318], [9.068, 4.145, 9.828], [5.593, 5.725, 9.269], [8.429, 5.836, 8.008], [0.148, 6.478, 9.6], [7.982, 8.948, 1.463], [9.631, 0.772, 5.862], [6.224, 1.932, 0.207]], "Si": [[3.473, 1.991, 2.424], [10.035, 2.344, 5.792], [9.965, 9.345, 5.81], [2.804, 8.655, 5.156], [6.339, 2.727, 1.668], [4.86, 0.471, 6.412], [7.119, 5.682, 1.834], [8.218, 4.562, 7.01], [3.008, 3.75, 9.977], [2.989, 2.546, 5.414], [1.069, 3.657, 7.574], [5.298, 4.601, 8.138], [5.01, 7.228, 3.583], [3.878, 9.276, 2.183], [5.343, 1.879, 9.033], [6.539, 9.271, 8.633], [2.899, 6.237, 7.195], [6.907, 8.616, 5.7], [9.191, 4.728, 4.145], [8.885, 5.707, 9.552], [0.043, 3.067, 0.048], [6.45, 8.481, 1.294], [9.35, 2.25, 2.673]], "Ta": [[2.412, 5.647, 4.314], [0.985, 7.961, 8.832], [4.24, 6.99, 9.925], [9.25, 10.089, 0.514]]}}, "structure_relaxed_by_dft": {"cubic_cell_side_angstrom": 10.163, "positions_angstrom": {"N": [[2.643, 7.017, 5.713], [2.918, 7.388, 8.509], [4.354, 1.951, 6.046], [3.806, 8.596, 3.753], [5.52, 0.479, 8.11], [9.477, 2.974, 4.237], [4.404, 3.274, 8.901], [1.514, 2.55, 6.289], [6.083, 7.031, 2.187], [5.807, 8.343, 9.861], [0.685, 9.238, 10.147], [1.466, 3.353, 9.247], [3.868, 5.987, 3.318], [9.521, 3.422, 7.09]], "O": [[3.23, 5.31, 0.11], [5.086, 2.248, 2.6], [6.14, 10.03, 5.525], [3.146, 4.201, 5.214], [7.993, 9.81, 9.165], [2.672, 2.195, 3.801], [3.461, 8.132, 1.111], [9.552, 1.643, 9.878], [6.086, 7.469, 4.844], [3.119, 0.496, 1.927], [6.264, 4.327, 1.459], [5.483, 9.589, 2.019], [0.156, 3.152, 1.692], [1.233, 9.166, 4.963], [4.304, 5.4, 7.148], [8.539, 8.672, 5.328], [8.197, 5.2, 2.947], [1.65, 5.181, 7.345], [6.77, 8.327, 7.302], [0.194, 8.687, 7.259], [6.667, 4.008, 7.458], [3.035, 2.939, 1.191], [3.626, 9.486, 6.32], [7.919, 6.259, 0.549], [0.46, 5.446, 4.0], [9.702, 0.706, 2.286], [8.282, 5.096, 5.493], [7.76, 2.337, 2.247], [9.103, 4.164, 9.849], [5.585, 5.754, 9.258], [8.392, 5.812, 8.017], [0.11, 6.549, 9.546], [7.98, 8.958, 1.451], [9.636, 0.775, 5.862], [6.173, 1.913, 0.221]], "Si": [[3.485, 1.999, 2.426], [10.033, 2.348, 5.77], [9.971, 9.354, 5.794], [2.819, 8.658, 5.172], [6.322, 2.724, 1.675], [4.86, 0.456, 6.396], [7.105, 5.674, 1.841], [8.197, 4.541, 7.018], [3.023, 3.734, 9.955], [3.008, 2.568, 5.394], [1.057, 3.649, 7.557], [5.303, 4.616, 8.151], [4.998, 7.204, 3.606], [3.89, 9.287, 2.215], [5.341, 1.866, 9.017], [6.563, 9.246, 8.636], [2.914, 6.229, 7.19], [6.917, 8.608, 5.697], [9.166, 4.725, 4.16], [8.878, 5.718, 9.554], [0.057, 3.06, 0.065], [6.449, 8.488, 1.295], [9.344, 2.239, 2.672]], "Ta": [[2.411, 5.607, 4.345], [0.994, 8.024, 8.823], [4.212, 6.991, 9.944], [9.24, 10.101, 0.516]]}}, "run_times": ["a learned potential's quench at 7 K/ps in LAMMPS, 4 melts to a run, 4 runs (397 to 402 atoms): 3,933 to 5,112 s each on 4 vCPUs (AMD EPYC).", "a learned potential's quench of 6 small cells in LAMMPS (76 atoms): 317 s on 4 vCPUs (AMD EPYC).", "r²SCAN relaxation, 6 runs (76 to 84 atoms): 29 to 123 s each on 16 vCPUs (AMD EPYC, Intel Xeon).", "r²SCAN single point, 6 runs (76 to 84 atoms): 6 to 18 s each on 16 vCPUs (AMD EPYC, Intel Xeon).", "HSE06 single point, 6 runs (76 to 84 atoms): 12 to 41 s each on 16 vCPUs (AMD EPYC, Intel Xeon)."]}